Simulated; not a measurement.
{"series": "Adsorption of SF6 on monoclinic ZrO₂(-111)", "what_changes": "how the surface is ended", "about": "These values are gathered from the members' own records, and the series may have further members that aren't given here. A pair of members is compared in the methods that have both. The methods disagree on it if two put it in opposite orders, each by more than any stated margin, and it's otherwise too close to tell if one is within that margin. Signs are counted likewise. A percentage is null where the mean size is within the margin. Agreement between methods doesn't show that they're right.", "quantities": [{"quantity": "adsorption energy, in eV", "methods_and_checks": ["Plane-wave PAW DFT, with one adsorbate in a periodic slab's cell. A learned potential proposed the poses, r²SCAN+rVV10 relaxed the best, and the other functionals took its lowest structure, which they relaxed again on metals and left as it was elsewhere, so another form may be lower in them. Each value is for the lowest structure found in which the adsorbate stays whole, counted from the clean slab and the free adsorbate, and is negative for binding. A member that reacted in every start, or in effect in its lowest structure, is missing. Reactions weren't searched for and no barrier was calculated, so a member with no remark on a lower product may be only metastable too. Members can also differ in their cell, as each one's coverage shows, and unlike surfaces in their slab's thickness and in how fully they're ended."], "members": [{"member": "bare monoclinic ZrO₂(-111)", "note": "0.8 per nm²; F bonded to the surface's Zr at 2.68 Å; its class is unchecked against measurements", "r²SCAN+rVV10": -0.44, "rev-vdW-DF2": -0.28, "RPBE-D3": -0.22, "HSE06-D3": -0.4, "ωB97M-V": -0.43}, {"member": "fluorinated monoclinic ZrO₂(-111), with 18.0 F per nm²", "note": "0.8 per nm²; F partly bonded to the surface's Zr at 3.00 Å; counted from a metastable form of the clean slab; its class is unchecked against measurements", "r²SCAN+rVV10": -0.36, "rev-vdW-DF2": -0.2, "RPBE-D3": -0.13, "HSE06-D3": -0.29, "ωB97M-V": -0.34}, {"member": "hydroxylated monoclinic ZrO₂(-111), with 4.5 bridging OH per nm²", "note": "0.8 per nm²; F bonded to the surface's Zr at 2.68 Å; its class is unchecked against measurements", "r²SCAN+rVV10": -0.42, "rev-vdW-DF2": -0.28, "RPBE-D3": -0.24, "HSE06-D3": -0.39, "ωB97M-V": -0.42}], "agreement": {"margin": 0.05, "all methods": {"on_each_member's_sign": {"agree": 3, "disagree": 0}, "on_each_pair's_order": {"agree": 2, "disagree": 0, "too_close_to_tell": 1}}, "rev-vdW-DF2 against r²SCAN+rVV10": {"on_each_member's_sign": {"agree": 3, "disagree": 0}, "on_each_pair's_order": {"agree": 2, "disagree": 0, "too_close_to_tell": 1}, "mean_difference": 0.153, "mean_absolute_difference_as_percent_of_the_mean_size": 37.7, "mean_absolute_difference_in_changes_between_members_as_percent_of_their_mean_size": 25.0}, "RPBE-D3 against r²SCAN+rVV10": {"on_each_member's_sign": {"agree": 3, "disagree": 0}, "on_each_pair's_order": {"agree": 2, "disagree": 0, "too_close_to_tell": 1}, "mean_difference": 0.21, "mean_absolute_difference_as_percent_of_the_mean_size": 51.6, "mean_absolute_difference_in_changes_between_members_as_percent_of_their_mean_size": 62.5}, "HSE06-D3 against r²SCAN+rVV10": {"on_each_member's_sign": {"agree": 3, "disagree": 0}, "on_each_pair's_order": {"agree": 2, "disagree": 0, "too_close_to_tell": 1}, "mean_difference": 0.0467, "mean_absolute_difference_as_percent_of_the_mean_size": 11.5, "mean_absolute_difference_in_changes_between_members_as_percent_of_their_mean_size": 50.0}, "ωB97M-V against r²SCAN+rVV10": {"on_each_member's_sign": {"agree": 3, "disagree": 0}, "on_each_pair's_order": {"agree": 2, "disagree": 0, "too_close_to_tell": 1}, "mean_difference": 0.01, "mean_absolute_difference_as_percent_of_the_mean_size": 2.5, "mean_absolute_difference_in_changes_between_members_as_percent_of_their_mean_size": 25.0}}}]}